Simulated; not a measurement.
{"subject": "a clean grain boundary", "material": "TaN (WC type)", "boundary": "(31-44) twin boundary", "method": "Plane-wave PAW DFT in our DFT code, at 0 K, without vibrations or spin–orbit coupling. The cell is a periodic bicrystal of 104 atoms, with two equivalent boundaries about 14 Å apart. r²SCAN relaxed its atoms (to 0.01 eV/Å, from a shaken start in place of the program's test for saddles) and its third vector, with the other two held at r²SCAN's bulk lattice. The boundary's energy is the bicrystal's excess over the perfect crystal, on the same k-points in the plane. The work of separation is the energy to part one boundary into two faces in 2 times its repeat, so it has no plastic work and no larger reconstruction. The faces are as the cut leaves them, and may keep part of the boundary. They may also be rough, or rebuild within that repeat as they relax. r²SCAN relaxed the faces on a coarser mesh, and their energy is on one as fine as the bicrystal's. Wherever its k-points in the plane aren't the bicrystal's, the work counts from a further single point of the bicrystal on them. The values in PBEsol and RPBE are single points on r²SCAN's structures, scaled evenly to each method's own bulk volume. The bicrystal's mesh has 78 k-points, a Gaussian smearing of 0.15 eV is extrapolated to none, and the smooth cutoff's middle is 510 eV in r²SCAN, 480 eV in PBEsol and 480 eV in RPBE. The search for lower electronic states was on for these energies.", "search": "Potentials only proposed the structures. 4,235 trials, many with annealing, varied the grains' slide and the boundary's number of atoms, in repeats of up to 2 coincidence cells, at the crystal's own composition. Most ran on the learned potential NEP89, and the learned potential PET-MAD ranked the best. The first two searches, which were independent, ended on the same energy. r²SCAN relaxed 4 candidates, and this is the lowest that ended soundly, or the simplest within 0.003 J/m² plus 0.7% of it. The cut is the weaker in r²SCAN of the two weakest that the potential found in 774 trials, in the boundary's own repeat and a larger one. It tried flat and wavy cuts, and others from annealing which side each atom goes to, on a fitted count of broken bonds.", "lab_check": "Our energies of conducting compounds' boundaries have no lab check, as we found no usable measurement.", "our_tests": "These are of samples from all our crystals. Of 62 boundaries searched again, about three times as long and from other seeds, 4 fell by 3 to 5% in energy and no other by over 1%. In 30, grains 1.7 times as thick changed the energy by 1.3% on average (at most 6.5%), and the excess volume by 0.03 Å (10% of its mean). Relaxing 13 again, with no symmetry and the program's own tolerances and test for saddles, left 12 within 0.5%, while one grain of the other transformed. On six, VASP's r²SCAN was within 3% of our DFT code's in the work of separation, and in the energy within 4%, or 0.003 J/m² for a twin of 0.02.", "doubts": ["Its work of separation is an upper bound, as a larger repeat or a further search may find a weaker cut.", "Some of these results are doubtful; see the notes after them."], "geometry": {"relation": "The upper grain is the lower one turned by 180° about the boundary's normal.", "disorientation_deg": 92, "lower_grain's_directions": {"x": "[11-2-3]"}, "r²SCAN_lattice_constants_A": [2.937, 2.937, 2.885], "in_series": ["twins by 180° about the boundary's normal"]}, "boundary_energy_J_m2": {"r²SCAN": 3.361, "PBEsol": 3.316, "RPBE": 2.895}, "work_of_separation_J_m2": {"r²SCAN": 3.64, "PBEsol": 3.96, "RPBE": 2.79}, "r²SCAN_plain_faces": {"about": "r²SCAN relaxed the perfect crystal's slab, 14 Å thick or more and in its smallest repeat, at the flat cut on this plane that the potential found weakest. Where the grains' planes differ, it's the mean of their two slabs. The work to those faces is the work of that cleaving less the boundary's energy.", "work_of_cleaving_the_perfect_crystal_J_m2": 6.68, "work_of_separation_to_those_faces_J_m2": 3.32}, "r²SCAN_form": {"about": "A bond joins unlike atoms within 2.78 Å, so any between like atoms go uncounted. An atom is disturbed if its nearest shells, of twelve or more atoms, lie, as a root mean square, over a tenth of the shortest bond from their places in either grain. A hole's radius is the distance from its middle to the nearest nucleus. Counts are for one boundary.", "repeat_in_coincidence_cells": 1, "repeat's_area_A2": 42.7, "the_boundary's_plane_is": "no mirror or glide plane", "disturbed_atoms_per_nm2": 46.8, "net_bonds_missing_per_nm2": 16.4, "bonds_cut_in_separation_per_nm2": 26.9, "shortest_distances_A": {"bicrystal": {"N–N": 2.44, "N–Ta": 2.07, "Ta–Ta": 2.64}, "bulk": {"N–N": 2.88, "N–Ta": 2.23, "Ta–Ta": 2.88}}, "roomiest_hole's_radius_A": {"bicrystal": 2.1, "bulk": 1.84}}, "r²SCAN_sites": {"about": "The 12 most disturbed of the boundary's unlike sites, and then the bulk's.", "columns": ["element", "height_over_the_boundary_A", "in_each_repeat", "bonds", "shortest_bond_A", "mean_bond_A", "voronoi_volume_A3", "bader_charge_e"], "rows": [["N", 0.68, 1, 5, 2.08, 2.18, 11.7, -1.67], ["Ta", 0.53, 1, 4, 2.13, 2.17, 13.1, 1.17], ["Ta", 0.5, 1, 5, 2.08, 2.19, 12.1, 1.78], ["N", 0.66, 1, 6, 2.13, 2.24, 11.8, -1.69], ["Ta", -0.07, 1, 5, 2.07, 2.24, 12.7, 1.44], ["N", 1.75, 1, 5, 2.07, 2.19, 11.2, -1.6], ["N", 0.18, 1, 5, 2.1, 2.19, 12.4, -1.68], ["Ta", -1.17, 1, 5, 2.15, 2.24, 12.0, 1.41], ["Ta", -1.9, 1, 6, 2.21, 2.25, 11.8, 1.9], ["Ta", 1.41, 1, 6, 2.08, 2.19, 11.1, 1.98], ["N", -1.99, 1, 5, 2.07, 2.15, 11.5, -1.71], ["N", -0.96, 1, 6, 2.15, 2.21, 10.7, -1.68], ["Ta", "bulk", null, 6, 2.23, 2.23, 10.8, 1.66], ["N", "bulk", null, 6, 2.23, 2.23, 10.8, -1.66]]}, "r²SCAN_other_forms": [{"repeat_in_coincidence_cells": 1, "boundary_energy_J_m2": 3.396, "excess_volume_A3_per_A2": 0.78}, {"repeat_in_coincidence_cells": 1, "boundary_energy_J_m2": 3.411, "excess_volume_A3_per_A2": 0.71}], "r²SCAN_structure": {"about": "The relaxed bicrystal, in Cartesian Å. One boundary lies at z = 13.59, and the other at about 0.", "cell": [[4.116, 0.0, 0.0], [-2.022, 10.378, 0.0], [0.0, 0.0, 27.182]], "atoms": ["N 3.24 0.03 0.18", "Ta 2.62 6.42 0.50", "Ta 1.98 3.52 0.53", "N -0.03 2.83 0.66", "N 0.48 7.03 0.68", "Ta 0.31 8.97 1.41", "N 2.32 8.21 1.75", "Ta 3.25 1.30 1.95", "N 1.20 0.48 2.15", "Ta 0.09 4.03 2.46", "N 2.16 3.16 2.65", "Ta 1.22 6.68 2.90", "N -0.88 5.86 3.17", "Ta -1.80 9.39 3.46", "N 0.26 8.57 3.61", "Ta 1.22 1.71 3.98", "N 3.28 0.89 4.14", "Ta 2.24 4.42 4.46", "N 0.19 3.57 4.64", "Ta -0.79 7.09 4.95", "N 1.26 6.27 5.12", "Ta 0.27 9.80 5.48", "N 2.32 8.97 5.64", "Ta 3.32 2.12 6.00", "N 1.27 1.29 6.17", "Ta 0.25 4.81 6.48", "N 2.31 3.98 6.65", "Ta 1.29 7.51 6.97", "N -0.76 6.68 7.13", "Ta -1.76 10.22 7.50", "N 0.30 9.39 7.66", "Ta 1.32 2.52 8.02", "N 3.38 1.70 8.20", "Ta 2.34 5.21 8.48", "N 0.30 4.38 8.67", "Ta -0.75 7.92 8.97", "N 1.31 7.08 9.11", "Ta 2.39 0.25 9.55", "N -1.71 9.81 9.71", "Ta 3.46 2.94 10.08", "N 1.39 2.11 10.27", "Ta 0.31 5.65 10.47", "N 2.40 4.80 10.65", "Ta 1.26 8.33 10.97", "N -0.74 7.45 11.01", "N 0.50 10.20 11.60", "Ta 0.45 0.66 11.69", "Ta 1.49 3.42 12.11", "N -0.49 2.64 12.23", "Ta 2.34 6.16 12.42", "N 0.38 5.31 12.63", "Ta 0.91 9.56 13.53", "N -1.15 10.35 13.77", "Ta -0.52 3.95 14.09", "Ta 0.12 6.86 14.12", "N 2.13 7.55 14.25", "N 1.61 3.34 14.27", "Ta 1.78 1.41 15.01", "N -0.23 2.17 15.34", "Ta -1.15 9.08 15.54", "N 0.89 9.89 15.74", "Ta 2.00 6.35 16.05", "N -0.06 7.22 16.24", "Ta 0.87 3.70 16.49", "N 2.97 4.52 16.76", "Ta 3.89 0.99 17.05", "N 1.84 1.81 17.20", "Ta 0.87 8.66 17.57", "N -1.19 9.49 17.74", "Ta -0.15 5.96 18.05", "N 1.90 6.80 18.23", "Ta 2.89 3.29 18.54", "N 0.83 4.10 18.71", "Ta 1.82 0.58 19.07", "N -0.23 1.41 19.23", "Ta -1.23 8.26 19.59", "N 0.82 9.09 19.76", "Ta 1.85 5.57 20.07", "N -0.21 6.40 20.24", "Ta 0.80 2.86 20.56", "N 2.86 3.70 20.72", "Ta 3.85 0.16 21.10", "N 1.79 0.99 21.25", "Ta 0.78 7.85 21.61", "N -1.29 8.68 21.79", "Ta -0.25 5.17 22.07", "N 1.80 6.00 22.26", "Ta 2.85 2.46 22.56", "N 0.78 3.30 22.70", "Ta -0.29 10.12 23.14", "N 3.81 0.57 23.30", "Ta -1.37 7.44 23.67", "N 0.71 8.27 23.86", "Ta 1.78 4.73 24.07", "N -0.30 5.58 24.24", "Ta 0.83 2.05 24.56", "N 2.84 2.93 24.60", "N 1.60 0.17 25.19", "Ta 1.64 9.72 25.28", "Ta 0.61 6.96 25.70", "N 2.58 7.74 25.82", "Ta -0.25 4.22 26.01", "N 1.71 5.07 26.22", "Ta 1.19 0.82 27.12"]}, "notes_on_the_results": {"doubts": ["Few or none of the search's random starts led straight to this form, so a lower one may well exist.", "In r²SCAN and RPBE the cleaved cell is spin-polarised."]}, "run_times": ["search for the boundary's low forms, on the learned potential NEP89 (in LAMMPS) and the learned potential PET-MAD, 4 runs: 1,008 to 1,372 s each on 16 vCPUs (AMD EPYC, Intel Xeon).", "r²SCAN relaxation of the bulk, in our DFT code (2 atoms): 33 s on 16 vCPUs (AMD EPYC).", "r²SCAN relaxation of one form of the boundary, with single points of it and of the perfect crystal, in our DFT code, 3 runs (96 to 104 atoms): 739 to 907 s each on 16 vCPUs (AMD EPYC).", "r²SCAN relaxation of one form of the boundary, with single points of it and of the perfect crystal, in our DFT code (204 atoms): 1,105 s on 32 vCPUs (AMD EPYC).", "r²SCAN single points of the bicrystal and the perfect crystal, in our DFT code, 3 runs (96 to 104 atoms): 1,687 to 4,808 s each on 32 vCPUs (AMD EPYC, AMD EPYC 9755).", "search for the weakest cut, on the learned potential PET-MAD, 2 runs (104 to 208 atoms): 92 to 227 s each on 16 vCPUs (AMD EPYC, Intel Xeon).", "r²SCAN relaxation and single point of the cleaved cell, in our DFT code, 2 runs (104 atoms): 4,892 to 10,630 s each on 32 vCPUs (AMD EPYC).", "search for the weakest cut, by annealing on broken bonds and then on the learned potential PET-MAD, 2 runs (104 to 208 atoms): 182 to 577 s each on 16 vCPUs (AMD EPYC, Intel Xeon).", "r²SCAN relaxation and single point of the cleaved cell, in our DFT code, 2 runs (208 atoms): 855 to 1,158 s each on one H100.", "r²SCAN single point of the bicrystal, on the k-points of its wider cleaved cell, in our DFT code (104 atoms): 57 s on one H100.", "PBEsol relaxation of the bulk, in our DFT code (2 atoms): 27 s on 16 vCPUs (AMD EPYC).", "PBEsol single points of the bicrystal and the perfect crystal, in our DFT code (104 atoms): 2,185 s on 16 vCPUs (Intel Xeon Platinum 8488C).", "PBEsol single point of the cleaved cell, in our DFT code (208 atoms): 122 s on one H100.", "PBEsol single point of the bicrystal, on the k-points of its wider cleaved cell, in our DFT code (104 atoms): 31 s on one H100.", "RPBE relaxation of the bulk, in our DFT code (2 atoms): 26 s on 16 vCPUs (AMD EPYC).", "RPBE single points of the bicrystal and the perfect crystal, in our DFT code (104 atoms): 2,691 s on 16 vCPUs (Intel Xeon Platinum 8488C).", "RPBE single point of the cleaved cell, in our DFT code (208 atoms): 196 s on one H100.", "RPBE single point of the bicrystal, on the k-points of its wider cleaved cell, in our DFT code (104 atoms): 37 s on one H100.", "r²SCAN single points of the bicrystal and the perfect crystal, in our DFT code, in which at least one calculation stopped for want of memory: 2,574 s on 16 vCPUs (Intel Xeon 6975P-C).", "search for the perfect crystal's weakest flat cut, on the learned potential PET-MAD (56 atoms): 43 s on 8 vCPUs (AMD EPYC).", "r²SCAN relaxation and single point of the cleaved cell, in our DFT code (56 atoms): 10,582 s on 16 vCPUs (Intel Xeon Platinum 8488C)."]}